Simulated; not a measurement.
{"property": "nucleation of a metal on a surface: a small cluster, flat against heaped", "metal": "Ir", "atoms": 6, "substrate": "monolayer 1T-PtSe₂", "series": ["Ir clusters on monolayer 1T-PtSe₂, by the number of atoms", "Clusters of 6 atoms on monolayer 1T-PtSe₂, by the metal", "Clusters of 6 Ir atoms, by the substrate"], "slab": "It's one free-standing layer. Its cell has 48 atoms.", "method": "Plane-wave PAW DFT, with a dipole correction, a 2×2 k-mesh and 0.03 eV of Gaussian smearing, from which the energies are extrapolated to none. r²SCAN+rVV10 (cutoff 570 eV) chose the structures. PBEsol (420 eV) and rev-vdW-DF2 (420 eV) relaxed those again wherever they give a value, with no wider search. Each of these has its own lattice constant. HSE06+D3(BJ) (420 eV) gives single points on r²SCAN+rVV10's structures. In the DFT code each final energy had a search for lower electronic states with collinear spins, which doesn't try every magnetic order. There is no spin–orbit, zero-point or thermal term, and no vibrations were calculated. The free atom is in each method's lowest state, which needn't be the real atom's.", "search": "The learned potentials PET-MAD-S v1.6.0 and PET-OMat-S v1.0.0 (with D3) and a third one relaxed 590 random, grown and altered starts, and any that split or came within 4.3 Å of its periodic image was dropped. r²SCAN+rVV10 at 450 eV on a 1×1 k-mesh shifted off Γ began to relax 25 of their low structures, and went on with 9, of which 3 had the full settings. A potential also chose some of the relaxations' steps, but every structure here ends on DFT's own forces (at most 0.06 eV/Å, or 0.08 in the other relaxed methods).", "definitions": "A cluster is heaped if an atom sits on top of others, or stands over 1.2 Å above one and clearly further from the slab, so an upright one counts. Any other is called flat, and can be tilted, puckered or even three-dimensional. Either may be a saddle. One under which a bond of the slab has parted counts apart, as reacted. Reactions, alloying and defects weren't searched for. But for their difference, the energies are of the lower of flat and heaped, and a positive binding is a gain.", "known_errors": "This method missed our own marks against measurements. In r²SCAN+rVV10, dimers' binding on metals had a median error of 47% (0.09 eV; always guessing the measured median gives 34%), too strong in 6 of 14, with the right sign in 10 of 11 changes over 0.1 eV. Lone atoms' binding, nearly all on metals, had a median error of 26% (0.53 eV; always guessing the measured median gives 15%), too strong in 21 of 26, with the right sign in 48 of 62 changes over 0.1 eV. Whether the flat cluster of six is the lower gave the observed wetting in 50 of 59 pairs, and wrongly said 'wets' in 9 and 'does not wet' in 0, while guessing that metals alone are wetted gets 50. No nitride, silica or passivated face was among these. A search of twice the effort from another seed, on 25 random pairs of this sort, ended over 0.1 eV lower for 8 of 129 structures and as much higher for 1 (by at most 1.2 eV, or 11% of that one's binding against free atoms). It found 6 forms that the first hadn't, and missed 3. With a denser mesh (and a metal one layer thicker) or a wider sheet, the binding per atom of 12 clusters of four against free atoms moved by at most 0.09 eV (2%). Heaped less flat moved by at most 0.11 eV (10% of its mean size), but for one case whose new search missed the lowest heap, by 2.0 eV.", "doubts": ["Some of these results are doubtful; see the notes after them."], "energies_eV": {"heaped less flat, for the whole cluster (positive if flat is lower)": {"r²SCAN+rVV10": -0.56, "PBEsol": -0.55, "rev-vdW-DF2": -0.37, "HSE06+D3(BJ)": -1.04}, "binding per atom, against lone adatoms": {"r²SCAN+rVV10": 1.98, "PBEsol": 1.98, "rev-vdW-DF2": 1.86, "HSE06+D3(BJ)": 1.96}, "binding of the last atom, against a lone adatom": {"r²SCAN+rVV10": 2.32, "PBEsol": 2.31, "rev-vdW-DF2": 2.23}, "energy per atom over the bulk metal": {"r²SCAN+rVV10": 2.71, "PBEsol": 2.63, "rev-vdW-DF2": 2.53}, "binding per atom, against free atoms": {"r²SCAN+rVV10": 4.87, "PBEsol": 5.74, "rev-vdW-DF2": 5.17, "HSE06+D3(BJ)": 4.52}, "binding against two clusters, of 4 and 2 atoms": {"r²SCAN+rVV10": 3.67, "PBEsol": 3.28, "HSE06+D3(BJ)": 3.45}, "binding against two clusters, of 3 and 3 atoms": {"r²SCAN+rVV10": 4.06, "PBEsol": 4.06, "rev-vdW-DF2": 3.94}}, "agreement_on_the_sign": {"heaped less flat, for the whole cluster (positive if flat is lower)": "all 4 methods agree", "binding per atom, against lone adatoms": "all 4 methods agree"}, "reacted_over_the_lowest_intact_in_r²SCAN+rVV10_eV": -1.73, "structures_in_r²SCAN+rVV10": {"surface_cell_ang": [[14.74, 0.0], [7.37, 12.76]], "flat": {"shape": "planar", "raised_atoms": 0, "distances_between_neighbours_ang": [2.42, 2.42, 2.43, 2.43, 2.43, 2.43, 2.66, 2.66, 2.66], "each_atom's_nearest_in_the_slab_ang": ["Se 2.27", "Se 2.28", "Se 2.27", "Se 2.37", "Se 2.35", "Se 2.36"], "heights_over_the_clean_slab's_highest_atom_but_H_ang": [1.85, 1.85, 1.85, 2.1, 2.09, 2.1], "largest_move_of_a_slab_atom_but_H_ang": 0.35, "bader_charge_e": -0.19, "atoms'_Hirshfeld_moments_muB": [0.0, 0.2, 0.0, 0.1, 0.1, 0.1], "moment_of_the_cell_muB": 0.9, "work_function_eV": 4.92, "binding_within_the_cluster_lifted_off_and_frozen_eV": 21.69, "binding_of_that_frozen_cluster_to_the_slab_eV": 6.95, "distance_to_its_periodic_image_ang": 9.9, "atoms_from_its_middle_ang": ["Ir -1.33 -0.77 -0.13", "Ir 0.00 1.53 -0.12", "Ir 1.33 -0.77 -0.12", "Ir 2.40 1.40 0.13", "Ir 0.00 -2.79 0.12", "Ir -2.40 1.40 0.12"], "nearest_slab_atoms_ang": ["Se -1.84 -1.03 -2.33", "Se 1.84 -1.03 -2.32", "Se 0.00 2.17 -2.31", "Se 0.00 -4.04 -1.87", "Se -3.51 2.06 -1.86", "Se 3.51 2.06 -1.86"]}, "heaped": {"shape": "three-dimensional", "raised_atoms": 2, "distances_between_neighbours_ang": [2.44, 2.45, 2.46, 2.46, 2.48, 2.5, 2.56, 2.57, 2.57, 2.7], "each_atom's_nearest_in_the_slab_ang": ["Se 2.42, Se 2.44, Se 2.50, Pt 2.78", "Se 2.41", "Se 3.33", "Se 3.50", "Se 2.36", "Se 2.40, Se 2.40, Se 2.52"], "heights_over_the_clean_slab's_highest_atom_but_H_ang": [0.81, 1.82, 3.15, 2.72, 1.83, 0.83], "largest_move_of_a_slab_atom_but_H_ang": 0.77, "bader_charge_e": 0.19, "atoms'_Hirshfeld_moments_muB": [0.0, 0.3, 0.2, 0.0, 0.2, 0.1], "moment_of_the_cell_muB": 0.0, "highest_filled_and_lowest_empty_level_on_the_mesh_from_the_vacuum_eV": [-4.91, -4.62], "binding_within_the_cluster_lifted_off_and_frozen_eV": 21.11, "binding_of_that_frozen_cluster_to_the_slab_eV": 8.09, "distance_to_its_periodic_image_ang": 11.0, "atoms_from_its_middle_ang": ["Ir 0.08 1.71 -1.05", "Ir -1.56 0.00 -0.04", "Ir -0.65 1.87 1.29", "Ir 0.78 -0.08 0.86", "Ir -0.43 -2.16 -0.03", "Ir 1.78 -1.33 -1.03"], "nearest_slab_atoms_ang": ["Se -1.39 -3.24 -1.90", "Se 0.46 -0.12 -2.62", "Se 2.18 -3.65 -1.52", "Se -3.15 -0.15 -1.85", "Se -1.76 3.21 -1.56", "Se 2.03 2.94 -2.02", "Se 3.87 -0.30 -1.99", "Pt 0.50 2.01 -3.78", "Pt 2.30 -1.20 -3.79"]}, "reacted": {"shape": "three-dimensional", "distances_between_neighbours_ang": [2.43, 2.46, 2.5, 2.51, 2.53, 2.58, 2.59, 2.67, 2.8], "each_atom's_nearest_in_the_slab_ang": ["Se 2.36, Se 2.44, Se 2.47", "Se 2.33, Se 2.42, Se 2.53", "Se 2.39, Se 2.40, Se 2.45, Pt 2.63", "Se 2.42", "Se 2.45", "Se 3.11, Se 3.47"], "heights_over_the_clean_slab's_highest_atom_but_H_ang": [0.14, 0.81, 0.02, 1.87, 1.5, 2.2], "slab_bonds_parted": {"Pt–Se": 6}, "largest_move_of_a_slab_atom_but_H_ang": 1.44, "bader_charge_e": 0.47, "atoms'_Hirshfeld_moments_muB": [0.1, 0.0, 0.4, 0.4, 0.6, 0.4], "moment_of_the_cell_muB": 2.0, "highest_filled_and_lowest_empty_level_on_the_mesh_from_the_vacuum_eV": [-5.24, -4.96], "distance_to_its_periodic_image_ang": 9.9, "atoms_from_its_middle_ang": ["Ir 0.36 1.62 -0.95", "Ir 2.15 -1.56 -0.28", "Ir -2.43 1.69 -1.07", "Ir -0.07 -2.08 0.78", "Ir -1.18 0.06 0.41", "Ir 1.17 0.27 1.11"], "nearest_slab_atoms_ang": ["Se 0.85 -0.49 -1.89", "Se -2.80 -0.66 -1.28", "Se -1.06 3.45 -0.20", "Se -0.96 -3.53 -0.93", "Se 2.66 -3.89 -0.71", "Se -4.67 2.64 -0.84", "Se 2.57 2.73 -0.89", "Se 4.26 -0.55 -1.25", "Pt -2.43 1.71 -3.70", "Pt 0.28 1.74 -3.77", "Pt 2.70 -1.40 -3.05"]}}, "states_in_HSE06+D3(BJ)": {"flat": {"moment_of_the_cell_muB": 1.0, "work_function_eV": 4.79}, "heaped": {"moment_of_the_cell_muB": 0.0, "highest_filled_and_lowest_empty_level_on_the_mesh_from_the_vacuum_eV": [-4.98, -4.36]}, "clean slab": {"band_edges_from_the_vacuum_on_a_3x3_mesh_through_Gamma_eV": [-6.08, -4.12]}, "D3's_part_of_heaped_less_flat_which_can_jump_with_coordination_eV": 0.03}, "lone_adatom": {"binding_against_the_free_atom_eV": {"r²SCAN+rVV10": 2.88, "PBEsol": 3.76, "rev-vdW-DF2": 3.31, "HSE06+D3(BJ)": 2.56}, "in_r²SCAN+rVV10": {"each_atom's_nearest_in_the_slab_ang": ["Se 2.41, Se 2.41, Se 2.41"], "heights_over_the_clean_slab's_highest_atom_but_H_ang": [1.48], "largest_move_of_a_slab_atom_but_H_ang": 0.18, "bader_charge_e": 0.03, "atoms'_Hirshfeld_moments_muB": [0.7], "moment_of_the_cell_muB": 1.5, "work_function_eV": 4.97}}, "free_atom's_unpaired_electrons": {"r²SCAN+rVV10": 3.0, "PBEsol": 3.0, "rev-vdW-DF2": 3.0, "HSE06+D3(BJ)": 3.0}, "bulk_metal_cohesive_energy_eV": {"r²SCAN+rVV10": 7.58, "PBEsol": 8.38, "rev-vdW-DF2": 7.71}, "clean_slab_in_r²SCAN+rVV10": {"band_edges_from_the_vacuum_on_a_3x3_mesh_through_Gamma_eV": [-5.95, -4.36]}, "other_runs": "Those of the lone adatom, the clean slab and the other references are in this pair's record of two atoms, and each smaller cluster's in its own.", "notes_on_the_results": {"doubts": ["With 1, 2, 3, 4, 5 and 6 Ir a reacted structure lies lower in r²SCAN+rVV10, so the intact ones that the energies use are only metastable.", "The program questioned the state or energy of the heaped cluster of 5 in r²SCAN+rVV10 (unconfirmed_state), the flat cluster in HSE06+D3(BJ) (excitonic_instability), the heaped cluster in PBEsol (unconfirmed_state), the heaped cluster in rev-vdW-DF2 (unconfirmed_state) and the heaped cluster in HSE06+D3(BJ) (unconfirmed_state)."]}, "run_times": ["relaxations with a learned potential, and not DFT, 5 runs (54 atoms): 1 to 18 s each on one shared H100.", "search for a cluster's structures on the learned potential PET-MAD-S v1.6.0 (54 atoms): 374 s on 8 vCPUs (AMD EPYC).", "search for a cluster's structures on the learned potential PET-OMat-S v1.0.0 (54 atoms): 257 s on 8 vCPUs (Intel Xeon).", "r²SCAN+rVV10 points of a first look at a cluster, in the DFT code, 11 runs (54 atoms): 237 to 655 s each on 8 vCPUs (AMD EPYC, AMD EPYC 9755, Intel Xeon).", "r²SCAN+rVV10 points of a first look at a cluster (first steps chosen on PET-OMat-S v1.0.0, corrected to them), in the DFT code, 6 runs (54 atoms): 257 to 1,123 s each on 8 vCPUs (AMD EPYC, AMD EPYC 9755, Intel Xeon).", "r²SCAN+rVV10 points of a first look at a cluster (first steps chosen on PET-MAD-S v1.6.0, corrected to them), in the DFT code, 8 runs (54 atoms): 188 to 805 s each on 8 vCPUs (AMD EPYC, AMD EPYC 9755, Intel Xeon).", "r²SCAN+rVV10 points that relax a cluster (first steps chosen on PET-MAD-S v1.6.0, corrected to them), in the DFT code, 3 runs (54 atoms): 257 to 458 s each on 8 vCPUs (AMD EPYC, AMD EPYC 9755).", "r²SCAN+rVV10 points that relax a cluster (first steps chosen on PET-OMat-S v1.0.0, corrected to them), in the DFT code, 2 runs (54 atoms): 167 to 188 s each on 8 vCPUs (AMD EPYC, Intel Xeon).", "r²SCAN+rVV10 points that relax a cluster, in the DFT code, 4 runs (54 atoms): 94 to 296 s each on 8 vCPUs (AMD EPYC, Intel Xeon).", "r²SCAN+rVV10 points that relax a cluster, with the search for lower states (first steps chosen on PET-MAD-S v1.6.0, corrected to them), in the DFT code (54 atoms): 3,060 s on 16 vCPUs (Intel Xeon).", "r²SCAN+rVV10 points that relax a cluster, with the search for lower states, in the DFT code (54 atoms): 1,869 s on 16 vCPUs (AMD EPYC).", "r²SCAN+rVV10 points that relax a cluster, with the search for lower states (first steps chosen on PET-OMat-S v1.0.0, corrected to them), in the DFT code (54 atoms): 1,914 s on 16 vCPUs (AMD EPYC).", "PBEsol points that relax a cluster, with the search for lower states (first steps chosen on PET-MAD-S v1.6.0, corrected to them), in the DFT code (54 atoms): 310 s on 16 vCPUs (AMD EPYC).", "rev-vdW-DF2 points that relax a cluster, with the search for lower states (first steps chosen on PET-MAD-S v1.6.0, corrected to them), in the DFT code (54 atoms): 262 s on 16 vCPUs (AMD EPYC).", "HSE06+D3(BJ) single point of a cluster on its slab, with the search for lower states, in the DFT code, 2 runs (54 atoms): 202 to 203 s each on one H100.", "r²SCAN+rVV10 single points of a cluster lifted off its slab, with the search for lower states, in the DFT code, 2 runs (6 atoms): 1,841 to 1,969 s each on 8 vCPUs (Intel Xeon).", "PBEsol points that relax a cluster, with the search for lower states, in the DFT code (54 atoms): 465 s on 16 vCPUs (AMD EPYC).", "rev-vdW-DF2 points that relax a cluster, with the search for lower states, in the DFT code (54 atoms): 956 s on 16 vCPUs (AMD EPYC)."]}